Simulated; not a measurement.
{"reaction": "IrCl(CO)2 + Si2H6 → Ir(SiH3)2Cl(CO)2", "what": "Oxidative addition in the gas: the metal inserts into the Si–SiH3 bond of Si2H6.", "about": "One reaction of two uncharged molecules in the gas. The first is a precursor for atomic layer or chemical vapour deposition, a fragment of one or the product of its earlier exchanges, and the other a co-reactant, etchant, by-product or radical that it may meet. Such reactions run where doses overlap, and are only analogues of those on a surface. The reaction was listed by rule, so the same pair may react faster in another way, and its molecules may never have been made. Each is taken as a monomer, though some, such as BH3 and many of Al's, dimerise. Formulas show which atoms are joined, and no multiple bonds.", "method": {"program": "PySCF 2.15.1, in Gaussian basis sets with density fitting. Elements beyond Kr have scalar-relativistic core potentials, and lighter ones no relativity.", "search": "The learned potential OrbMol-v2 searched each molecule's shapes, conformers and spins. It sought the path from random guesses with the bonds half made, and by drawing the free molecules together, and followed each saddle down on both sides. Isomers of one complex are taken to interconvert freely.", "structures": "The lowest few forms of each molecule and the lowest path's saddles were relaxed in ωB97X-D3(BJ), in def2-TZVP with def2-SVP on C and H. So were that path's intermediates, and the reactants' complex and the deepest one where the potential binds them by over 34 kJ/mol, in one whole spin. That functional also gave the harmonic vibrations (by finite differences), the dipoles, the Mayer bond orders and the Hirshfeld charges, whose free atoms are spherical, spin-restricted Hartree–Fock ones.", "energies": "Single points on those structures in def2-TZVPD, with no counterpoise correction. ωB97M-V is the main method, and each molecule has the spin that is lowest in it. Open shells are unrestricted, and so is a singlet saddle, pair's complex or molecule with a partly filled d shell, where ωB97X-D3(BJ) finds that lower. Those states were tested for stability only in that functional, from which the others start. The d⁰ molecules of Cr, Ru and Os were tested too, unless a doubt says otherwise, but are taken as open shells only where all four functionals prefer that by 8 kJ/mol or more, since exact exchange favours it. Other singlet molecules are restricted and untested. r²SCAN has no exact exchange, and usually puts barriers too low. Spin–orbit coupling is left out, but for the levels of free O, OH and halogen atoms, which are from separate first-order PBE0 runs in our DFT code.", "CCSD(T)": "On restricted Hartree–Fock orbitals with a frozen core, in def2-TZVPP, plus MP2's change on going to def2-QZVPP. It isn't extrapolated to a complete basis. Transition metals' outer s and p shells, and the d shells of Ga to Br and In to I, are correlated in these valence bases with no counterpoise correction, which overbinds their saddles and complexes (by up to 26 kJ/mol, or 39%, in a few tests in MP2).", "thermal_terms": "Ideal gases at 1 bar, of rigid rotors with unscaled harmonic vibrations, each in one conformer. The entropy of modes under about 100 cm⁻¹ is damped by Grimme's formula. All the methods share these terms."}, "known_errors": ["Against measurements on small molecules, ωB97M-V missed three of our five marks. Its reaction enthalpies are off by 7 kJ/mol on average (8%) in 27 cases with no transition metal, which passed, and by 20 (24%) in 14 with one, which missed. Its 16 rates of abstraction are off threefold on average, which passed. Its 12 other rates are off twentyfold, and their changes between like cases by 106%, which missed. The worst are its only two of transition metals: Ti(NMe2)4 with NH3 is ten million times too slow, for no known reason, and Fe(CO)4 with H2, which changes spin, 20,000 times too fast. Its 20 activation energies are off by 7 kJ/mol (42%), which missed. In that order CCSD(T), which lacks that Ti case, is off by 6%, 16%, elevenfold, eightfold and 21%. Four more cases have no calculated rate. Nearly all the rates are of silanes and germanes, and none is of Mo, W, Ru, Rh or Ir, nor of an exchange between centres, a silylation, an addition to an oxo or a transfer of O.", "In 47 random cases with a rate, most of them small, a separate search from other random starts gave one over ten times higher in 1 (2%), by 300,000 times, and over ten times lower in 2.", "DFT refines only the potential's lowest saddle for a stage, unless that fails. "], "molecules": {"IrCl(CO)2": {"spin": "singlet", "charges_e": ["Ir +0.11"], "dipole_D": 1.59, "symmetry_number": 2}, "Si2H6": {"spin": "singlet", "reacting_bonds": ["Si–Si 2.33 Å, order 0.95"], "charges_e": ["Si +0.20"], "dipole_D": 0.0, "symmetry_number": 6}, "Ir(SiH3)2Cl(CO)2": {"spin": "singlet", "reacting_bonds": ["Ir–Si 2.35 Å, order 0.88"], "charges_e": ["Ir +0.02"], "dipole_D": 2.38, "symmetry_number": 2}}, "the_parted_bond_in_the_product": "Si–Si 2.91 Å, order 0.23", "reaction_enthalpy_at_298_K_kJ_mol": {"ωB97M-V": -171.6, "PW6B95-D3(BJ)": -152.1, "PBE0-D3(BJ)": -153.3, "r²SCAN-D4": -146.5, "CCSD(T)": -154.9, "range": "25.1 kJ/mol, 16% of their mean size", "signs": "agree"}, "of_which_zero_point_kJ_mol": 7.5, "reaction_entropy_at_298_K_J_mol_K": -172.5, "ωB97M-V_reaction_free_energy_at_1_bar_kJ_mol": {"100 °C": -106.6, "200 °C": -88.6, "300 °C": -70.7, "400 °C": -52.8}, "paths": [{"whole_spin": "singlet", "tries": 64, "path": "The lowest found, which DFT didn't confirm whole, so it has no rate. A lower one may exist.", "stages": [{"no_saddle_in_DFT": "The potential has one between the reactants' complex and the product. DFT converged one from it, but its descents didn't reach those minima.", "electronic_energy_of_the_potentials_saddle_over_the_free_reactants_kJ_mol": {"ωB97M-V": -84.0, "PW6B95-D3(BJ)": -78.8, "PBE0-D3(BJ)": -82.7, "r²SCAN-D4": -75.3, "range": "8.7 kJ/mol, 11% of their mean size", "signs": "agree"}}]}], "run_times": ["search over shapes, conformers and spins, with the learned potential OrbMol-v2, 3 runs (6 to 14 atoms): 16 to 71 s each on 4 vCPUs (AMD EPYC, Intel Xeon).", "ωB97X-D3(BJ) relaxations and vibrations, and single points in four functionals, in PySCF, 2 runs (6 to 14 atoms): 990 to 1,696 s each on 16 vCPUs (AMD EPYC).", "ωB97X-D3(BJ) relaxations and vibrations, and single points in four functionals, in PySCF (8 atoms): 60 s on 4 vCPUs (AMD EPYC).", "ωB97X-D3(BJ) relaxations and vibrations, and single points in four functionals, in PySCF (14 atoms): 2,976 s on 8 vCPUs (AMD EPYC).", "search for a reaction's path, with the learned potential OrbMol-v2 (14 atoms): 323 s on 16 vCPUs (AMD EPYC).", "ωB97X-D3(BJ) saddle search and vibrations, and single points in four functionals, in PySCF (14 atoms): 5,477 s on 8 vCPUs (AMD EPYC).", "ωB97X-D3(BJ) relaxation of a complex, in PySCF (14 atoms): 816 s on 8 vCPUs (Intel Xeon).", "CCSD(T) in a triple-zeta basis, and MP2 in that and a quadruple-zeta one, in PySCF (6 atoms): 553 s on 8 vCPUs (AMD EPYC).", "CCSD(T) in a triple-zeta basis, and MP2 in that and a quadruple-zeta one, in PySCF (8 atoms): 59 s on 4 vCPUs (AMD EPYC).", "CCSD(T) in a triple-zeta basis, and MP2 in that and a quadruple-zeta one, in PySCF (14 atoms): 2,914 s on 32 vCPUs (AMD EPYC)."]}